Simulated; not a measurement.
{"material": "P6₃/mmc C(0001) on Pmc2₁ ScAlN₂(010) [wurtzite (10-10)]", "family": "metals on semiconductors and insulators", "design": {"substrate": "ScAlN2", "film": "C P6_3/mmc", "fit": 1}, "method": "One abrupt interface between two stoichiometric slabs in vacuum, at 0 K, with the film strained to the substrate. Indices are on the axes of each space group's standard setting. Each crystal was relaxed beforehand in r²SCAN+rVV10 in VASP. The learned potential PET-MAD ranked its faces and endings, and with D3 chose the arrangement, and but for magnetic metals and some other magnets set the film's thinning and inner displacements and each slab's far face, which DFT holds as they are. r²SCAN+rVV10 in our DFT code (PAW, 480 eV, dipole correction) relaxed up to 6 Å on each side of the interface, and the same atoms of each slab alone, for up to three pairs of endings. The values are those of the pair with the highest work of separation less the cost of its two cuts, which is the potential's less what the bare slabs gain in DFT. Band edges are those of the unstrained bulk crystals in HSE06, plus any spin–orbit shift from r²SCAN in VASP, lined up by the atoms' potentials in each slab's middle, and followed to the interface along any field there.", "check_against_measurements": {"summary": "The barriers were compared with published measurements on 249 pairs, whatever face was measured and with a pair's two barriers related by its measured gap, and were 0.45 eV off for electrons and 0.53 for holes (root mean square), with the largest misses on wide gaps. Their differences between two substrates under one metal beat predicting none, though for electrons only narrowly without the gaps of over 5 eV, but those between two metals on one substrate didn't: they were 0.44 eV off against 0.38, though 70% of those measured at 0.2 eV or more had the right sign. The works were compared with those of 62 pairs, mostly from liquid drops on ceramics or glass and then raised by 28% (the median by which the solid metals' calculated surface energies exceed their liquids' measured surface tensions), and were 0.76 J/m² too high on average, most of all on nitrides, SiC and diamond, and their differences were worse than predicting none (1.04 against 0.54 J/m²). The dipole is unchecked. Where two metals' barriers were calculated to differ by 0.65 eV or more, the measured difference was typically a third of that, so a ranking of metals is the calculation's, and may not hold in real contacts. The 25 electron barriers that were calculated at 0.6 eV or less, with 1.5 eV or more for holes, were 0.5 eV too low on average. About a fifth of the library was added after this comparison: most of its magnets, ordered alloys and semimetals, every crystal of over 24 atoms, and those with Pr, Nd or a noble gas. Eleven electron barriers with those metals, seven of them Cr's, were then 0.77 eV off, or 0.43 without Cr on BN, which was 2.2 eV too low. Three more were stopped unfinished.", "properties": {"electron barrier": {"bar": "missed, with an error in a change of substrate of 0.63 eV, against a bar of 0.40 and 1.31 for predicting no change", "least_change_taken_as_resolved": "0.65 eV"}, "hole barrier": {"bar": "missed, with an error in a change of substrate of 0.80 eV, against a bar of 0.40 and 1.71 for predicting no change", "least_change_taken_as_resolved": "0.8 eV"}}, "failed": {"a barrier's change between two metals on one substrate": "an error of 0.44 eV, against a bar of 0.40 and 0.38 for predicting no change", "work of separation": "an error in a change of 1.04 J/m², against a bar of 0.45 and 0.54 for predicting no change"}}, "known_limit": "Against measurements of liquid metals on crystals with a gap, this method's works of separation did worse than predicting no change. They are those of ideal, clean faces, and can be many times the measured ones, above all on diamond, SiC and nitrides.", "warnings": ["Under this face, ScAlN₂'s ordered cell has planes with unlike shares of Sc and Al, where a random alloy's are alike. So its bare levels and the values belong to this ordering and ending, and needn't be the alloy's.", "ScAlN₂ is a small ordered cell, which stands for a crystal whose mixed atoms are usually disordered. Its gap and band edges may differ from a random one's by a few tenths of an eV.", "Nothing tests how far the two crystals would react in time, or whether this interface could be grown. Other faces, endings or oxygen contents can give very different values."], "caution": "Some of these results are doubtful; see the notes after them.", "substrate": {"formula": "ScAlN2", "space_group": "Pmc2_1", "lattice_lengths_A": [3.322, 5.916, 4.934], "face": "(010)", "cells_in_the_ending": 1, "outer_planes_before_relaxing": "ScN, AlN at 1.0 Å, AlN at 2.8 Å", "on_the_relaxed_bare_face": "each element's outermost atom lies at a depth of 0.0 Å for Sc, 0.0 Å for N and 0.9 Å for Al", "hse06_gap_eV": 4.21, "r2scan_rvv10_gap_without_spin_orbit_coupling_eV": 3.37, "spin_orbit_coupling_included": false, "bare_ionisation_energy_eV": 4.51, "bare_electron_affinity_eV": 0.3}, "film": {"formula": "C", "space_group": "P6_3/mmc", "lattice_lengths_A": [2.456, 2.456, 6.64], "face": "(0001)", "cells_in_the_ending": 1, "outer_planes_before_relaxing": "C₂, C₂ at 3.3 Å", "note": "The lattice lengths are the unstrained crystal's, and the bare levels the strained film's.", "bare_work_function_eV": 4.48}, "fit": "12 cells of C(0001) on 4 of ScAlN₂(010), with [11-20] along [001], in 65.6 Å² and 224 atoms; the film is strained by +4.1% and +0.4% in the plane and +0.4% along its normal", "values": {"electron_barrier_eV": 3.39, "hole_barrier_eV": 0.82, "work_of_separation_J_per_m2": 0.55, "shortest_distance_across_A": 2.87, "interface_dipole_eV": 0.79}, "standard_errors": {"electron_barrier_eV": 0.18, "hole_barrier_eV": 0.18, "interface_dipole_eV": 0.18}, "definitions": {"electron_barrier_eV": "The substrate's conduction edge less the Fermi level.", "hole_barrier_eV": "The Fermi level less the substrate's valence edge.", "work_of_separation_J_per_m2": "The energy to part the interface into two relaxed slabs, with the film still strained.", "shortest_distance_across_A": "The shortest distance between an atom of the substrate and one of the film.", "interface_dipole_eV": "How far joining raises the film's levels against the substrate's, from where a common vacuum level puts them.", "standard_errors": "Rough allowances for tied endings, a field in a slab, charge in r²SCAN's bands or a semimetal's gap on the k-mesh. They aren't statistical, and leave out the method's own error."}, "search": ["the learned potential PET-MAD, with D3's dispersion, relaxed 32 placings, and has a work of separation of 0.43 J/m² for this one", "ScAlN₂ ends, before relaxing and in one cell of its face, in ScN, AlN at 1.0 Å, AlN at 2.8 Å", "C ends, before relaxing and in one cell of its face, in C₂, C₂ at 3.3 Å", "ScAlN₂'s indices are on its ordered cell's axes, and its (010) is the (10-10) face of its parent wurtzite"], "other_endings": [], "bonding": "shortest distance across 2.87 Å (C–Sc, the film's atom first); contacts within 1.17 times their covalent radii and 0.7 Å of both atoms' shortest: C–Sc 3.1 per nm² at 2.87 Å", "structure": {"cell_A": [[0.0, 4.934, 0.0], [-13.287, 0.0, 0.0], [0.0, 0.0, 48.0]], "symbols": "Sc N Al N N Al N Sc Sc N Al N N Al N Sc Sc N Al N N Al N Sc Sc N Al N N Al N Sc Sc N Al N N Al N Sc Sc N Al N N Al N Sc Sc N Al N N Al N Sc Sc N Al N N Al N Sc Sc N Al N N Al N Sc Sc N Al N N Al N Sc Sc N Al N N Al N Sc Sc N Al N N Al N Sc Sc N Al N N Al N Sc Sc N Al N N Al N Sc Sc N Al N N Al N Sc Sc N Al N N Al N Sc C C C C C C C C C C C C C C C C C C C C C C C C C C C C C C C C C C C C C C C C C C C C C C C C C C C C C C C C C C C C C C C C C C C C C C C C C C C C C C C C C C C C C C C C C C C C C C C C", "substrate_atoms": 128, "positions_from_the_learned_potential_A": [[-9.97, 4.9, 6.65], [-9.97, 2.86, 6.68], [-8.31, 2.43, 7.52], [-8.31, 0.51, 7.66], [-8.31, 2.97, 9.33], [-8.31, 4.84, 9.45], [-9.97, 0.31, 10.35], [-9.97, 2.47, 10.4], [-9.97, 0.0, 12.47], [-9.97, 2.77, 12.52], [-8.3, 2.38, 13.45], [-8.3, 0.5, 13.56], [-8.3, 2.96, 15.22], [-8.3, 4.84, 15.34], [-9.97, 0.31, 16.26], [-9.97, 2.47, 16.31], [-9.97, 0.0, 18.39], [-9.97, 2.77, 18.43], [-8.3, 2.38, 19.36], [-8.3, 0.5, 19.48], [-8.3, 2.96, 21.13], [-8.3, 4.84, 21.25], [-9.97, 0.31, 22.18], [-9.97, 2.47, 22.23], [-9.96, 0.0, 24.29], [-9.96, 2.77, 24.34], [-8.3, 2.38, 25.27], [-8.3, 0.5, 25.34], [-8.3, 2.98, 27.05], [-8.3, 4.89, 27.15], [-9.96, 0.41, 27.94], [-9.96, 2.43, 28.1], [-6.65, 4.9, 6.65], [-6.65, 2.86, 6.68], [-4.99, 2.43, 7.52], [-4.99, 0.51, 7.66], [-4.99, 2.97, 9.33], [-4.99, 4.84, 9.45], [-6.65, 0.31, 10.35], [-6.65, 2.47, 10.4], [-6.64, 0.0, 12.47], [-6.64, 2.77, 12.52], [-4.98, 2.38, 13.45], [-4.98, 0.5, 13.56], [-4.98, 2.96, 15.22], [-4.98, 4.84, 15.34], [-6.64, 0.31, 16.26], [-6.64, 2.47, 16.31], [-6.64, 0.0, 18.39], [-6.64, 2.77, 18.43], [-4.98, 2.38, 19.36], [-4.98, 0.5, 19.48], [-4.98, 2.96, 21.13], [-4.98, 4.84, 21.25], [-6.64, 0.31, 22.18], [-6.64, 2.47, 22.23], [-6.64, 0.0, 24.29], [-6.64, 2.77, 24.34], [-4.98, 2.38, 25.27], [-4.98, 0.5, 25.34], [-4.98, 2.98, 27.05], [-4.98, 4.9, 27.16], [-6.64, 0.42, 27.94], [-6.64, 2.44, 28.11], [-3.33, 4.9, 6.65], [-3.33, 2.86, 6.68], [-1.67, 2.43, 7.52], [-1.67, 0.51, 7.66], [-1.67, 2.97, 9.33], [-1.67, 4.84, 9.45], [-3.33, 0.31, 10.35], [-3.33, 2.47, 10.4], [-3.32, 0.0, 12.47], [-3.32, 2.77, 12.52], [-1.66, 2.38, 13.45], [-1.66, 0.5, 13.56], [-1.66, 2.96, 15.22], [-1.66, 4.84, 15.34], [-3.32, 0.31, 16.26], [-3.32, 2.47, 16.31], [-3.32, 0.0, 18.39], [-3.32, 2.77, 18.43], [-1.66, 2.38, 19.36], [-1.66, 0.5, 19.48], [-1.66, 2.96, 21.13], [-1.66, 4.84, 21.25], [-3.32, 0.31, 22.18], [-3.32, 2.47, 22.23], [-3.32, 0.0, 24.29], [-3.32, 2.77, 24.34], [-1.66, 2.38, 25.27], [-1.66, 0.5, 25.34], [-1.66, 2.98, 27.05], [-1.66, 4.9, 27.15], [-3.32, 0.42, 27.94], [-3.32, 2.44, 28.11], [-0.01, 4.9, 6.65], [-0.01, 2.86, 6.68], [-11.63, 2.43, 7.52], [-11.63, 0.51, 7.66], [-11.63, 2.97, 9.33], [-11.63, 4.84, 9.45], [-0.0, 0.31, 10.35], [-0.0, 2.47, 10.4], [0.0, 0.0, 12.47], [0.0, 2.77, 12.52], [-11.63, 2.38, 13.45], [-11.63, 0.5, 13.56], [-11.63, 2.96, 15.22], [-11.63, 4.84, 15.34], [0.0, 0.31, 16.26], [0.0, 2.47, 16.31], [0.0, 0.0, 18.39], [0.0, 2.77, 18.43], [-11.63, 2.38, 19.36], [-11.63, 0.5, 19.48], [-11.63, 2.96, 21.13], [-11.63, 4.84, 21.25], [0.0, 0.31, 22.18], [0.0, 2.47, 22.23], [-13.28, 0.0, 24.29], [-13.28, 2.77, 24.34], [-11.62, 2.38, 25.27], [-11.62, 0.5, 25.34], [-11.62, 2.98, 27.05], [-11.62, 4.89, 27.15], [-13.28, 0.41, 27.94], [-13.28, 2.44, 28.11], [-12.22, 1.77, 41.35], [-0.41, 1.77, 41.35], [-12.28, 1.79, 37.79], [-13.02, 0.55, 37.79], [-12.26, 1.82, 34.26], [-0.44, 1.83, 34.26], [-12.33, 1.85, 30.9], [-13.08, 0.62, 30.94], [-1.15, 3.0, 41.35], [-2.63, 3.0, 41.35], [-1.21, 3.02, 37.79], [-1.95, 1.79, 37.79], [-1.18, 3.06, 34.25], [-2.65, 3.06, 34.25], [-1.26, 3.09, 30.87], [-2.01, 1.84, 30.88], [-12.22, 4.24, 41.35], [-0.41, 4.24, 41.35], [-12.28, 4.25, 37.79], [-13.02, 3.02, 37.79], [-12.25, 4.29, 34.27], [-0.44, 4.3, 34.26], [-12.34, 4.32, 30.93], [-13.08, 3.09, 30.88], [-1.15, 0.54, 41.35], [-2.63, 0.54, 41.35], [-1.21, 0.55, 37.79], [-1.95, 4.25, 37.79], [-1.18, 0.6, 34.27], [-2.66, 0.59, 34.26], [-1.27, 0.61, 30.92], [-2.01, 4.32, 30.91], [-3.37, 1.77, 41.35], [-4.84, 1.77, 41.35], [-3.42, 1.79, 37.79], [-4.16, 0.55, 37.79], [-3.39, 1.83, 34.25], [-4.86, 1.83, 34.25], [-3.48, 1.84, 30.91], [-4.22, 0.6, 30.94], [-5.58, 3.0, 41.35], [-7.05, 3.0, 41.35], [-5.63, 3.02, 37.79], [-6.38, 1.79, 37.79], [-5.61, 3.06, 34.25], [-7.08, 3.06, 34.26], [-5.69, 3.08, 30.89], [-6.43, 1.84, 30.91], [-3.37, 4.24, 41.35], [-4.84, 4.24, 41.35], [-3.42, 4.25, 37.79], [-4.16, 3.02, 37.79], [-3.39, 4.3, 34.26], [-4.87, 4.29, 34.26], [-3.48, 4.31, 30.91], [-4.22, 3.08, 30.88], [-5.58, 0.54, 41.35], [-7.05, 0.54, 41.35], [-5.63, 0.55, 37.79], [-6.38, 4.25, 37.79], [-5.61, 0.6, 34.26], [-7.08, 0.6, 34.26], [-5.69, 0.61, 30.94], [-6.43, 4.32, 30.92], [-7.8, 1.77, 41.35], [-9.27, 1.77, 41.35], [-7.85, 1.79, 37.79], [-8.59, 0.55, 37.79], [-7.83, 1.83, 34.26], [-9.3, 1.83, 34.26], [-7.91, 1.84, 30.88], [-8.65, 0.61, 30.92], [-10.01, 3.0, 41.35], [-11.48, 3.0, 41.35], [-10.06, 3.02, 37.79], [-10.8, 1.79, 37.79], [-10.04, 3.06, 34.26], [-11.51, 3.06, 34.26], [-10.12, 3.09, 30.88], [-10.86, 1.85, 30.9], [-7.8, 4.24, 41.35], [-9.27, 4.24, 41.35], [-7.85, 4.25, 37.79], [-8.59, 3.02, 37.79], [-7.82, 4.3, 34.26], [-9.3, 4.3, 34.27], [-7.9, 4.32, 30.91], [-8.65, 3.09, 30.87], [-10.01, 0.54, 41.35], [-11.48, 0.54, 41.35], [-10.06, 0.55, 37.79], [-10.8, 4.25, 37.79], [-10.04, 0.6, 34.27], [-11.51, 0.59, 34.26], [-10.12, 0.62, 30.93], [-10.87, 4.33, 30.93]], "relaxed_positions_A": [[-9.97, 4.9, 6.65], [-9.97, 2.86, 6.68], [-8.31, 2.43, 7.52], [-8.31, 0.51, 7.66], [-8.31, 2.97, 9.33], [-8.31, 4.84, 9.45], [-9.97, 0.31, 10.35], [-9.97, 2.47, 10.4], [-9.97, 0.0, 12.47], [-9.97, 2.77, 12.52], [-8.3, 2.38, 13.45], [-8.3, 0.5, 13.56], [-8.3, 2.96, 15.22], [-8.3, 4.84, 15.34], [-9.97, 0.31, 16.26], [-9.97, 2.47, 16.31], [-9.97, 0.0, 18.39], [-9.97, 2.77, 18.43], [-8.3, 2.38, 19.36], [-8.3, 0.5, 19.48], [-8.3, 2.96, 21.13], [-8.3, 4.84, 21.25], [-9.97, 0.31, 22.18], [-9.97, 2.47, 22.23], [-9.96, 0.0, 24.29], [-9.96, 2.78, 24.35], [-8.3, 2.37, 25.27], [-8.3, 0.5, 25.35], [-8.3, 2.96, 27.06], [-8.3, 4.88, 27.15], [-9.96, 0.4, 27.95], [-9.96, 2.44, 28.1], [-6.65, 4.9, 6.65], [-6.65, 2.86, 6.68], [-4.99, 2.43, 7.52], [-4.99, 0.51, 7.66], [-4.99, 2.97, 9.33], [-4.99, 4.84, 9.45], [-6.65, 0.31, 10.35], [-6.65, 2.47, 10.4], [-6.64, 0.0, 12.47], [-6.64, 2.77, 12.52], [-4.98, 2.38, 13.45], [-4.98, 0.5, 13.56], [-4.98, 2.96, 15.22], [-4.98, 4.84, 15.34], [-6.64, 0.31, 16.26], [-6.64, 2.47, 16.31], [-6.64, 0.0, 18.39], [-6.64, 2.77, 18.43], [-4.98, 2.38, 19.36], [-4.98, 0.5, 19.48], [-4.98, 2.96, 21.13], [-4.98, 4.84, 21.25], [-6.64, 0.31, 22.18], [-6.64, 2.47, 22.23], [-6.64, 0.0, 24.29], [-6.64, 2.78, 24.35], [-4.98, 2.37, 25.27], [-4.98, 0.49, 25.36], [-4.98, 2.96, 27.07], [-4.98, 4.88, 27.16], [-6.64, 0.41, 27.95], [-6.64, 2.43, 28.12], [-3.33, 4.9, 6.65], [-3.33, 2.86, 6.68], [-1.67, 2.43, 7.52], [-1.67, 0.51, 7.66], [-1.67, 2.97, 9.33], [-1.67, 4.84, 9.45], [-3.33, 0.31, 10.35], [-3.33, 2.47, 10.4], [-3.32, 0.0, 12.47], [-3.32, 2.77, 12.52], [-1.66, 2.38, 13.45], [-1.66, 0.5, 13.56], [-1.66, 2.96, 15.22], [-1.66, 4.84, 15.34], [-3.32, 0.31, 16.26], [-3.32, 2.47, 16.31], [-3.32, 0.0, 18.39], [-3.32, 2.77, 18.43], [-1.66, 2.38, 19.36], [-1.66, 0.5, 19.48], [-1.66, 2.96, 21.13], [-1.66, 4.84, 21.25], [-3.32, 0.31, 22.18], [-3.32, 2.47, 22.23], [-3.32, 0.0, 24.29], [-3.32, 2.78, 24.35], [-1.66, 2.37, 25.27], [-1.66, 0.5, 25.35], [-1.66, 2.96, 27.06], [-1.66, 4.88, 27.15], [-3.32, 0.41, 27.95], [-3.32, 2.43, 28.12], [-0.01, 4.9, 6.65], [-0.01, 2.86, 6.68], [-11.63, 2.43, 7.52], [-11.63, 0.51, 7.66], [-11.63, 2.97, 9.33], [-11.63, 4.84, 9.45], [-0.0, 0.31, 10.35], [-0.0, 2.47, 10.4], [0.0, 0.0, 12.47], [0.0, 2.77, 12.52], [-11.63, 2.38, 13.45], [-11.63, 0.5, 13.56], [-11.63, 2.96, 15.22], [-11.63, 4.84, 15.34], [0.0, 0.31, 16.26], [0.0, 2.47, 16.31], [0.0, 0.0, 18.39], [0.0, 2.77, 18.43], [-11.63, 2.38, 19.36], [-11.63, 0.5, 19.48], [-11.63, 2.96, 21.13], [-11.63, 4.84, 21.25], [0.0, 0.31, 22.18], [0.0, 2.47, 22.23], [-13.29, 0.0, 24.29], [-13.28, 2.78, 24.35], [-11.62, 2.37, 25.27], [-11.62, 0.5, 25.36], [-11.63, 2.97, 27.07], [-11.63, 4.88, 27.15], [-13.29, 0.4, 27.95], [-13.29, 2.44, 28.1], [-12.24, 1.81, 41.2], [-0.43, 1.81, 41.2], [-12.3, 1.82, 37.65], [-13.04, 0.59, 37.65], [-12.23, 1.83, 34.26], [-0.42, 1.84, 34.27], [-12.35, 1.83, 30.92], [-13.09, 0.6, 30.94], [-1.17, 3.04, 41.2], [-2.64, 3.04, 41.2], [-1.22, 3.06, 37.65], [-1.96, 1.82, 37.65], [-1.15, 3.07, 34.27], [-2.63, 3.07, 34.27], [-1.27, 3.07, 30.9], [-2.02, 1.83, 30.91], [-12.24, 4.28, 41.2], [-0.43, 4.28, 41.2], [-12.3, 4.29, 37.65], [-13.04, 3.06, 37.65], [-12.23, 4.3, 34.26], [-0.41, 4.3, 34.26], [-12.34, 4.31, 30.93], [-13.09, 3.07, 30.91], [-1.17, 0.58, 41.2], [-2.64, 0.58, 41.2], [-1.22, 0.59, 37.65], [-1.96, 4.29, 37.65], [-1.15, 0.6, 34.26], [-2.63, 0.6, 34.27], [-1.27, 0.6, 30.94], [-2.02, 4.31, 30.93], [-3.38, 1.81, 41.2], [-4.86, 1.81, 41.2], [-3.44, 1.82, 37.65], [-4.18, 0.59, 37.65], [-3.37, 1.84, 34.27], [-4.85, 1.83, 34.27], [-3.49, 1.84, 30.92], [-4.23, 0.6, 30.94], [-5.6, 3.04, 41.2], [-7.07, 3.04, 41.2], [-5.65, 3.06, 37.65], [-6.39, 1.82, 37.65], [-5.58, 3.07, 34.27], [-7.06, 3.07, 34.27], [-5.71, 3.08, 30.91], [-6.44, 1.84, 30.92], [-3.38, 4.28, 41.2], [-4.86, 4.28, 41.2], [-3.44, 4.29, 37.65], [-4.18, 3.06, 37.65], [-3.37, 4.3, 34.27], [-4.84, 4.3, 34.27], [-3.48, 4.31, 30.93], [-4.23, 3.08, 30.91], [-5.6, 0.58, 41.2], [-7.07, 0.58, 41.2], [-5.65, 0.59, 37.65], [-6.39, 4.29, 37.65], [-5.59, 0.6, 34.27], [-7.06, 0.6, 34.26], [-5.7, 0.6, 30.94], [-6.44, 4.31, 30.93], [-7.81, 1.81, 41.2], [-9.29, 1.81, 41.2], [-7.87, 1.82, 37.65], [-8.61, 0.59, 37.65], [-7.8, 1.84, 34.27], [-9.27, 1.84, 34.27], [-7.91, 1.84, 30.91], [-8.65, 0.6, 30.94], [-10.03, 3.04, 41.2], [-11.5, 3.04, 41.2], [-10.08, 3.06, 37.65], [-10.82, 1.82, 37.65], [-10.01, 3.07, 34.27], [-11.49, 3.07, 34.27], [-10.13, 3.07, 30.91], [-10.87, 1.83, 30.92], [-7.81, 4.28, 41.2], [-9.29, 4.28, 41.2], [-7.87, 4.29, 37.65], [-8.61, 3.06, 37.65], [-7.8, 4.3, 34.27], [-9.27, 4.3, 34.27], [-7.91, 4.31, 30.92], [-8.66, 3.08, 30.9], [-10.03, 0.58, 41.2], [-11.5, 0.58, 41.2], [-10.08, 0.59, 37.65], [-10.82, 4.29, 37.65], [-10.02, 0.6, 34.27], [-11.49, 0.6, 34.26], [-10.12, 0.6, 30.93], [-10.87, 4.31, 30.93]], "largest_force_eV_per_A": 0.128}, "notes_on_the_results": {"warnings": ["C has few states at its Fermi level, which its faces, strain or doping can therefore move, and it's calculated without spin–orbit coupling. On this k-mesh its slab shows a gap of 0.36 eV, within which that level is unsure, and the standard errors allow half of it."]}, "run_times": ["structure search with the learned potential PET-MAD and D3 (224 atoms): 901 s on 16 vCPUs (AMD EPYC).", "r²SCAN+rVV10 potentials and edges of a bulk crystal in our DFT code (8 atoms): 4 s on 16 vCPUs (AMD EPYC).", "HSE06 band edges of a bulk crystal in our DFT code (8 atoms): 5 s on 16 vCPUs (AMD EPYC).", "r²SCAN+rVV10 relaxation of a slab in our DFT code, 3 runs (96 to 224 atoms): 76 to 622 s each on 16 vCPUs (AMD EPYC).", "r²SCAN+rVV10 single point of a slab in our DFT code (224 atoms): 445 s on 60 vCPUs (Intel Xeon).", "r²SCAN+rVV10 single point of a slab in our DFT code, 2 runs (96 to 128 atoms): 133 to 277 s each on 16 vCPUs (AMD EPYC, Intel Xeon)."]}